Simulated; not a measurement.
{"material": "P-3m1 Sc₂C(01-11) on F-43m SiGe(110)", "family": "metals on semiconductors and insulators", "design": {"substrate": "SiGe", "film": "Sc2C", "fit": 1}, "method": "One abrupt interface between two stoichiometric slabs in vacuum, at 0 K, with the film strained to the substrate. Indices are on the axes of each space group's standard setting. Each crystal was relaxed beforehand in r²SCAN+rVV10 in VASP. The learned potential PET-MAD ranked its faces and endings, and with D3 chose the arrangement, and but for magnetic metals and some other magnets set the film's thinning and inner displacements and each slab's far face, which DFT holds as they are. r²SCAN+rVV10 in our DFT code (PAW, 480 eV, dipole correction) relaxed up to 6 Å on each side of the interface, and the same atoms of each slab alone, for up to three pairs of endings. The values are those of the pair with the highest work of separation less the cost of its two cuts, which is the potential's less what the bare slabs gain in DFT. Band edges are those of the unstrained bulk crystals in HSE06, plus any spin–orbit shift from r²SCAN in VASP, lined up by the atoms' potentials in each slab's middle, and followed to the interface along any field there.", "check_against_measurements": {"summary": "The barriers were compared with published measurements on 249 pairs, whatever face was measured and with a pair's two barriers related by its measured gap, and were 0.45 eV off for electrons and 0.53 for holes (root mean square), with the largest misses on wide gaps. Their differences between two substrates under one metal beat predicting none, though for electrons only narrowly without the gaps of over 5 eV, but those between two metals on one substrate didn't: they were 0.44 eV off against 0.38, though 70% of those measured at 0.2 eV or more had the right sign. The works were compared with those of 62 pairs, mostly from liquid drops on ceramics or glass and then raised by 28% (the median by which the solid metals' calculated surface energies exceed their liquids' measured surface tensions), and were 0.76 J/m² too high on average, most of all on nitrides, SiC and diamond, and their differences were worse than predicting none (1.04 against 0.54 J/m²). The dipole is unchecked. Where two metals' barriers were calculated to differ by 0.65 eV or more, the measured difference was typically a third of that, so a ranking of metals is the calculation's, and may not hold in real contacts. The 25 electron barriers that were calculated at 0.6 eV or less, with 1.5 eV or more for holes, were 0.5 eV too low on average. About a fifth of the library was added after this comparison: most of its magnets, ordered alloys and semimetals, every crystal of over 24 atoms, and those with Pr, Nd or a noble gas. Eleven electron barriers with those metals, seven of them Cr's, were then 0.77 eV off, or 0.43 without Cr on BN, which was 2.2 eV too low. Three more were stopped unfinished.", "properties": {"electron barrier": {"bar": "missed, with an error in a change of substrate of 0.63 eV, against a bar of 0.40 and 1.31 for predicting no change", "least_change_taken_as_resolved": "0.65 eV"}, "hole barrier": {"bar": "missed, with an error in a change of substrate of 0.80 eV, against a bar of 0.40 and 1.71 for predicting no change", "least_change_taken_as_resolved": "0.8 eV"}}, "failed": {"a barrier's change between two metals on one substrate": "an error of 0.44 eV, against a bar of 0.40 and 0.38 for predicting no change", "work of separation": "an error in a change of 1.04 J/m², against a bar of 0.45 and 0.54 for predicting no change"}}, "known_limit": "Against measurements of liquid metals on crystals with a gap, this method's works of separation did worse than predicting no change. They are those of ideal, clean faces, and can be many times the measured ones, above all on diamond, SiC and nitrides. Our DFT code often warns that a k-mesh, which is shifted off Γ, lacks the crystal's symmetry. For 107 bulk crystals with that warning, the HSE06 gaps were within 0.1 eV of VASP's. Its effect on the slabs is untested.", "warnings": ["Nothing tests how far the two crystals would react in time, or whether this interface could be grown. Other faces, endings or oxygen contents can give very different values."], "caution": "Some of these results are doubtful; see the notes after them.", "substrate": {"formula": "SiGe", "space_group": "F-43m", "lattice_lengths_A": [5.53, 5.53, 5.53], "face": "(110)", "cells_in_the_ending": 1, "outer_planes_before_relaxing": "SiGe, SiGe at 2.0 Å", "on_the_relaxed_bare_face": "each element's outermost atom lies at a depth of 0.0 Å for Ge and 0.8 Å for Si", "hse06_gap_eV": 1.01, "r2scan_rvv10_gap_without_spin_orbit_coupling_eV": 0.72, "spin_orbit_coupling_included": true, "bare_ionisation_energy_eV": 5.16, "bare_electron_affinity_eV": 4.15}, "film": {"formula": "Sc2C", "space_group": "P-3m1", "lattice_lengths_A": [3.322, 3.322, 5.645], "face": "(01-11)", "cells_in_the_ending": 1, "outer_planes_before_relaxing": "ScC, Sc at 0.6 Å, ScC at 2.7 Å", "on_the_relaxed_bare_face": "each element's outermost atom lies at a depth of 0.0 Å for Sc and 0.2 Å for C", "note": "The lattice lengths are the unstrained crystal's, and the bare levels the strained film's.", "bare_work_function_eV": 3.12}, "fit": "5 cells of Sc₂C(01-11) on 5 of SiGe(110), with [1-213] along [1-1-2], in 108.1 Å² and 205 atoms; the film is strained by +3.5% and −0.7% in the plane and −0.8% along its normal", "values": {"electron_barrier_eV": 0.55, "hole_barrier_eV": 0.46, "work_of_separation_J_per_m2": 2.42, "shortest_distance_across_A": 1.9, "interface_dipole_eV": -1.58}, "standard_errors": {}, "definitions": {"electron_barrier_eV": "The substrate's conduction edge less the Fermi level.", "hole_barrier_eV": "The Fermi level less the substrate's valence edge.", "work_of_separation_J_per_m2": "The energy to part the interface into two relaxed slabs, with the film still strained.", "shortest_distance_across_A": "The shortest distance between an atom of the substrate and one of the film.", "interface_dipole_eV": "How far joining raises the film's levels against the substrate's, from where a common vacuum level puts them."}, "search": ["the learned potential PET-MAD, with D3's dispersion, relaxed 32 placings, and has a work of separation of 2.60 J/m² for this one", "SiGe ends, before relaxing and in one cell of its face, in SiGe, SiGe at 2.0 Å", "Sc₂C ends, before relaxing and in one cell of its face, in ScC, Sc at 0.6 Å, ScC at 2.7 Å", "the far face of SiGe, away from the interface, is capped with hydrogen, which the count of atoms includes"], "other_endings": [], "bonding": "shortest distance across 1.90 Å (C–Si, the film's atom first); contacts within 1.17 times their covalent radii and 0.7 Å of both atoms' shortest: C–Si 1.8 per nm² at 1.90 Å, C–Ge 1.8 per nm² at 2.04–2.05 Å, Sc–Ge 6.5 per nm² at 2.56–3.18 Å, Sc–Si 5.5 per nm² at 2.60–3.26 Å", "structure": {"cell_A": [[3.911, 5.53, 0.0], [-11.732, 11.061, 0.0], [0.0, 0.0, 48.0]], "symbols": "Ge Si Ge Si Ge Si Ge Si Ge Si Ge Si Ge Si Ge Si Ge Si Ge Si Ge Si Ge Si H H Ge Si Ge Si Ge Si Ge Si Ge Si Ge Si Ge Si Ge Si Ge Si Ge Si Ge Si Ge Si H H Ge Si Ge Si Ge Si Ge Si Ge Si Ge Si Ge Si Ge Si Ge Si Ge Si Ge Si Ge Si H H Ge Si Ge Si Ge Si Ge Si Ge Si Ge Si Ge Si Ge Si Ge Si Ge Si Ge Si Ge Si H H Ge Si Ge Si Ge Si Ge Si Ge Si Ge Si Ge Si Ge Si Ge Si Ge Si Ge Si Ge Si H H Sc C Sc Sc C Sc Sc C Sc Sc C Sc Sc C Sc Sc C Sc Sc C Sc Sc C Sc Sc C Sc Sc C Sc Sc C Sc Sc C Sc Sc C Sc Sc C Sc Sc C Sc Sc C Sc Sc C Sc Sc C Sc Sc C Sc Sc C Sc Sc C Sc Sc C Sc Sc C Sc Sc C Sc Sc C Sc", "substrate_atoms": 130, "positions_from_the_learned_potential_A": [[-5.86, 13.81, 7.81], [-3.9, 12.46, 7.8], [-7.81, 11.06, 9.73], [-9.77, 9.68, 9.73], [-5.86, 13.83, 11.69], [-7.82, 12.44, 11.69], [-7.82, 11.06, 13.64], [-9.78, 9.68, 13.64], [-5.87, 13.83, 15.6], [-7.82, 12.44, 15.6], [3.91, 5.53, 17.55], [-9.78, 9.68, 17.55], [-5.87, 13.83, 19.51], [-7.82, 12.44, 19.51], [-7.82, 11.06, 21.46], [-9.78, 9.68, 21.46], [-5.87, 13.83, 23.42], [-7.82, 12.44, 23.42], [-7.83, 11.07, 25.38], [-9.76, 9.67, 25.38], [-5.89, 13.85, 27.36], [-7.8, 12.43, 27.36], [-7.78, 11.03, 29.27], [-9.9, 9.92, 29.16], [-5.86, 14.7, 6.56], [-3.9, 11.58, 6.59], [-1.95, 8.28, 7.81], [0.01, 6.93, 7.8], [-3.9, 5.53, 9.73], [-1.95, 9.68, 9.73], [-1.95, 8.3, 11.69], [-3.91, 6.91, 11.69], [-3.91, 5.53, 13.64], [-1.96, 9.68, 13.64], [-1.96, 8.3, 15.6], [-3.91, 6.91, 15.6], [-3.91, 11.06, 17.55], [-1.96, 9.68, 17.55], [-1.96, 8.3, 19.51], [-3.91, 6.91, 19.51], [-3.91, 5.53, 21.46], [-1.96, 9.68, 21.46], [-1.96, 8.3, 23.42], [-3.91, 6.91, 23.42], [-3.96, 5.48, 25.37], [-2.03, 9.67, 25.35], [-2.03, 8.12, 27.16], [-3.99, 6.74, 27.39], [-4.14, 5.18, 29.36], [-2.04, 9.06, 29.29], [-1.95, 9.17, 6.56], [0.01, 6.05, 6.59], [-5.86, 8.28, 7.81], [-3.9, 6.93, 7.8], [-3.9, 11.06, 9.73], [-5.86, 9.68, 9.73], [-5.86, 8.3, 11.69], [-3.91, 12.44, 11.69], [-3.91, 11.06, 13.64], [-5.87, 9.68, 13.64], [-5.87, 8.3, 15.6], [-3.91, 12.44, 15.6], [-7.82, 11.06, 17.55], [-5.87, 9.68, 17.55], [-5.87, 8.3, 19.51], [-3.91, 12.44, 19.51], [-3.91, 11.06, 21.46], [-5.87, 9.68, 21.46], [-5.87, 8.3, 23.42], [-3.91, 12.44, 23.42], [-3.95, 11.08, 25.4], [-5.88, 9.67, 25.38], [-5.85, 8.25, 27.31], [-3.92, 12.45, 27.39], [-3.88, 11.01, 29.37], [-5.94, 9.5, 29.34], [-5.86, 9.17, 6.56], [-3.9, 6.05, 6.59], [-9.77, 13.81, 7.81], [-7.81, 12.46, 7.8], [-11.72, 11.06, 9.73], [1.96, 4.15, 9.73], [-9.77, 13.83, 11.69], [0.0, 1.38, 11.69], [0.0, 0.0, 13.64], [1.96, 4.15, 13.64], [1.96, 2.77, 15.6], [-0.0, 1.38, 15.6], [-0.0, 5.53, 17.55], [1.96, 4.15, 17.55], [1.96, 2.77, 19.51], [-0.0, 1.38, 19.51], [0.0, 0.0, 21.46], [1.96, 4.15, 21.46], [1.96, 2.77, 23.42], [-0.0, 1.38, 23.42], [-11.72, 11.06, 25.38], [1.98, 4.12, 25.41], [-9.77, 13.81, 27.4], [-0.04, 1.43, 27.3], [-0.12, 0.28, 29.34], [1.94, 4.05, 29.46], [1.96, 3.64, 6.56], [-7.81, 11.58, 6.59], [-1.95, 2.75, 7.81], [0.01, 1.4, 7.8], [0.01, 5.53, 9.73], [-1.95, 4.15, 9.73], [-1.95, 2.77, 11.69], [0.0, 6.91, 11.69], [-0.0, 5.53, 13.64], [-1.96, 4.15, 13.64], [-1.96, 2.77, 15.6], [-0.0, 6.91, 15.6], [-3.91, 5.53, 17.55], [-1.96, 4.15, 17.55], [-1.96, 2.77, 19.51], [-0.0, 6.91, 19.51], [-0.0, 5.53, 21.46], [-1.96, 4.15, 21.46], [-1.96, 2.77, 23.42], [-0.0, 6.91, 23.42], [0.06, 5.52, 25.32], [-1.93, 4.2, 25.37], [-1.9, 2.92, 27.37], [0.09, 7.03, 27.15], [0.11, 5.96, 29.18], [-1.67, 4.33, 29.45], [-1.95, 3.64, 6.56], [0.01, 0.52, 6.59], [-1.39, 3.49, 41.44], [0.65, 4.28, 41.21], [-0.39, 6.29, 41.08], [0.65, 4.25, 38.98], [-0.4, 6.3, 38.83], [1.68, 7.21, 38.61], [-0.47, 6.21, 36.59], [1.62, 7.11, 36.32], [-3.32, 3.58, 36.05], [1.6, 6.98, 34.06], [-3.41, 3.46, 33.77], [-1.37, 4.35, 33.57], [-3.49, 3.36, 31.5], [-4.36, 5.55, 31.35], [0.71, 5.23, 31.58], [-9.99, 13.45, 41.44], [-7.95, 14.23, 41.21], [2.74, 5.19, 41.08], [-7.96, 14.21, 38.98], [2.73, 5.19, 38.83], [-10.84, 11.63, 38.61], [2.66, 5.1, 36.59], [-10.89, 11.53, 36.32], [-0.19, 2.48, 36.05], [-10.95, 11.42, 34.06], [-0.22, 2.39, 33.75], [1.88, 3.26, 33.59], [-0.23, 2.27, 31.47], [-1.4, 4.18, 31.32], [-7.67, 15.17, 31.37], [-6.86, 12.34, 41.44], [-4.82, 13.12, 41.21], [-9.78, 9.61, 41.08], [-4.83, 13.1, 38.98], [-9.78, 9.62, 38.83], [-7.71, 10.53, 38.61], [-9.85, 9.52, 36.59], [-7.76, 10.42, 36.32], [-8.79, 12.43, 36.05], [-7.82, 10.25, 34.04], [-8.86, 12.29, 33.78], [-6.74, 13.19, 33.71], [-8.79, 12.33, 31.47], [1.87, 3.31, 31.21], [-8.65, 8.42, 30.97], [-3.73, 11.23, 41.44], [-5.6, 6.49, 41.21], [-6.65, 8.5, 41.08], [-5.61, 6.47, 38.98], [-6.66, 8.51, 38.83], [-4.58, 9.42, 38.61], [-6.72, 8.42, 36.59], [-4.63, 9.32, 36.32], [-5.67, 11.33, 36.05], [-4.67, 9.16, 34.05], [-5.72, 11.14, 33.82], [-3.69, 12.1, 33.52], [-5.87, 11.12, 31.53], [-6.7, 13.2, 31.58], [-5.56, 7.39, 31.13], [-4.51, 4.6, 41.44], [-2.48, 5.38, 41.21], [-3.52, 7.4, 41.08], [-2.48, 5.36, 38.98], [-3.53, 7.4, 38.83], [-1.45, 8.31, 38.61], [-3.6, 7.31, 36.59], [-1.5, 8.21, 36.32], [-2.54, 10.22, 36.05], [-1.54, 8.06, 34.05], [-2.58, 10.14, 33.84], [-4.39, 5.51, 33.6], [-2.58, 9.98, 31.65], [-3.71, 11.9, 31.2], [-2.29, 6.43, 31.14]], "relaxed_positions_A": [[-5.86, 13.81, 7.81], [-3.9, 12.46, 7.8], [-7.81, 11.06, 9.73], [-9.77, 9.68, 9.73], [-5.86, 13.83, 11.69], [-7.82, 12.44, 11.69], [-7.82, 11.06, 13.64], [-9.78, 9.68, 13.64], [-5.87, 13.83, 15.6], [-7.82, 12.44, 15.6], [3.91, 5.53, 17.55], [-9.78, 9.68, 17.55], [-5.87, 13.83, 19.51], [-7.82, 12.44, 19.51], [-7.82, 11.06, 21.46], [-9.78, 9.68, 21.46], [-5.87, 13.83, 23.42], [-7.82, 12.44, 23.42], [-7.83, 11.07, 25.39], [-9.76, 9.66, 25.37], [-5.9, 13.84, 27.34], [-7.8, 12.41, 27.38], [-7.79, 11.01, 29.31], [-9.89, 9.87, 29.14], [-5.86, 14.7, 6.56], [-3.9, 11.58, 6.59], [-1.95, 8.28, 7.81], [0.01, 6.93, 7.8], [-3.9, 5.53, 9.73], [-1.95, 9.68, 9.73], [-1.95, 8.3, 11.69], [-3.91, 6.91, 11.69], [-3.91, 5.53, 13.64], [-1.96, 9.68, 13.64], [-1.96, 8.3, 15.6], [-3.91, 6.91, 15.6], [-3.91, 11.06, 17.55], [-1.96, 9.68, 17.55], [-1.96, 8.3, 19.51], [-3.91, 6.91, 19.51], [-3.91, 5.53, 21.46], [-1.96, 9.68, 21.46], [-1.96, 8.3, 23.42], [-3.91, 6.91, 23.42], [-3.95, 5.47, 25.37], [-2.02, 9.67, 25.35], [-2.03, 8.13, 27.17], [-3.98, 6.76, 27.38], [-4.11, 5.2, 29.35], [-2.04, 9.12, 29.28], [-1.95, 9.17, 6.56], [0.01, 6.05, 6.59], [-5.86, 8.28, 7.81], [-3.9, 6.93, 7.8], [-3.9, 11.06, 9.73], [-5.86, 9.68, 9.73], [-5.86, 8.3, 11.69], [-3.91, 12.44, 11.69], [-3.91, 11.06, 13.64], [-5.87, 9.68, 13.64], [-5.87, 8.3, 15.6], [-3.91, 12.44, 15.6], [-7.82, 11.06, 17.55], [-5.87, 9.68, 17.55], [-5.87, 8.3, 19.51], [-3.91, 12.44, 19.51], [-3.91, 11.06, 21.46], [-5.87, 9.68, 21.46], [-5.87, 8.3, 23.42], [-3.91, 12.44, 23.42], [-3.94, 11.09, 25.41], [-5.87, 9.68, 25.37], [-5.83, 8.27, 27.31], [-3.91, 12.46, 27.4], [-3.88, 11.03, 29.39], [-5.91, 9.49, 29.35], [-5.86, 9.17, 6.56], [-3.9, 6.05, 6.59], [-9.77, 13.81, 7.81], [-7.81, 12.46, 7.8], [-11.72, 11.06, 9.73], [1.96, 4.15, 9.73], [-9.77, 13.83, 11.69], [0.0, 1.38, 11.69], [0.0, 0.0, 13.64], [1.96, 4.15, 13.64], [1.96, 2.77, 15.6], [0.0, 1.38, 15.6], [0.0, 5.53, 17.55], [1.96, 4.15, 17.55], [1.96, 2.77, 19.51], [0.0, 1.38, 19.51], [0.0, 0.0, 21.46], [1.96, 4.15, 21.46], [1.96, 2.77, 23.42], [0.0, 1.38, 23.42], [-11.72, 11.05, 25.37], [1.99, 4.11, 25.41], [-9.77, 13.81, 27.42], [-0.03, 1.41, 27.29], [-0.08, 0.29, 29.35], [1.94, 4.05, 29.47], [1.96, 3.64, 6.56], [-7.81, 11.58, 6.59], [-1.95, 2.75, 7.81], [0.01, 1.4, 7.8], [0.01, 5.53, 9.73], [-1.95, 4.15, 9.73], [-1.95, 2.77, 11.69], [0.0, 6.91, 11.69], [0.0, 5.53, 13.64], [-1.96, 4.15, 13.64], [-1.96, 2.77, 15.6], [0.0, 6.91, 15.6], [-3.91, 5.53, 17.55], [-1.96, 4.15, 17.55], [-1.96, 2.77, 19.51], [0.0, 6.91, 19.51], [0.0, 5.53, 21.46], [-1.96, 4.15, 21.46], [-1.96, 2.77, 23.42], [0.0, 6.91, 23.42], [0.06, 5.52, 25.32], [-1.93, 4.2, 25.37], [-1.88, 2.91, 27.38], [0.09, 7.04, 27.14], [0.1, 5.97, 29.18], [-1.67, 4.33, 29.46], [-1.95, 3.64, 6.56], [0.01, 0.52, 6.59], [-1.39, 3.52, 41.48], [0.65, 4.3, 41.25], [-0.4, 6.32, 41.12], [0.64, 4.28, 39.02], [-0.4, 6.32, 38.87], [1.67, 7.23, 38.65], [-0.47, 6.23, 36.63], [1.62, 7.13, 36.36], [-3.32, 3.61, 36.09], [1.59, 7.01, 34.08], [-3.4, 3.49, 33.82], [-1.35, 4.36, 33.59], [-3.5, 3.33, 31.52], [-4.37, 5.58, 31.35], [0.7, 5.26, 31.56], [-9.99, 13.47, 41.48], [-7.96, 14.25, 41.25], [2.73, 5.21, 41.12], [-7.96, 14.23, 39.02], [2.72, 5.22, 38.87], [-10.84, 11.66, 38.65], [2.66, 5.12, 36.63], [-10.89, 11.55, 36.36], [-0.2, 2.5, 36.09], [-10.93, 11.44, 34.09], [-0.22, 2.39, 33.81], [1.86, 3.28, 33.62], [-0.27, 2.25, 31.53], [-1.4, 4.18, 31.33], [-7.64, 15.16, 31.35], [-6.87, 12.37, 41.48], [-4.83, 13.15, 41.25], [-9.78, 9.64, 41.12], [-4.83, 13.13, 39.02], [-9.79, 9.64, 38.87], [-7.71, 10.55, 38.65], [-9.86, 9.55, 36.63], [-7.77, 10.45, 36.36], [-8.8, 12.46, 36.09], [-7.83, 10.3, 34.09], [-8.85, 12.36, 33.85], [-6.75, 13.23, 33.76], [-8.8, 12.34, 31.52], [1.87, 3.32, 31.22], [-8.66, 8.49, 31.05], [-3.74, 11.26, 41.48], [-5.61, 6.51, 41.25], [-6.65, 8.53, 41.12], [-5.61, 6.49, 39.02], [-6.66, 8.53, 38.87], [-4.58, 9.44, 38.65], [-6.73, 8.44, 36.63], [-4.64, 9.34, 36.36], [-5.67, 11.35, 36.09], [-4.68, 9.2, 34.09], [-5.73, 11.18, 33.86], [-3.68, 12.12, 33.55], [-5.88, 11.15, 31.57], [-6.72, 13.2, 31.62], [-5.56, 7.44, 31.22], [-4.52, 4.62, 41.48], [-2.48, 5.41, 41.25], [-3.52, 7.42, 41.12], [-2.49, 5.39, 39.02], [-3.53, 7.43, 38.87], [-1.45, 8.34, 38.65], [-3.6, 7.34, 36.63], [-1.51, 8.24, 36.36], [-2.54, 10.24, 36.09], [-1.54, 8.09, 34.08], [-2.59, 10.16, 33.87], [-4.41, 5.52, 33.58], [-2.6, 9.99, 31.66], [-3.71, 11.95, 31.2], [-2.28, 6.46, 31.15]], "largest_force_eV_per_A": 0.069}, "notes_on_the_results": {"warnings": ["Alone, the slab of SiGe has states deep in its gap, as a face that isn't fully reconstructed does. Its bare levels, the dipole and the work may therefore be far from a real surface's, and so may the line-up where the crystals hardly bond."]}, "run_times": ["structure search with the learned potential PET-MAD and D3 (205 atoms): 439 s on 16 vCPUs (AMD EPYC).", "r²SCAN+rVV10 potentials and edges of a bulk crystal in our DFT code (2 atoms): 3 s on 16 vCPUs (AMD EPYC).", "HSE06 band edges of a bulk crystal in our DFT code (2 atoms): 4 s on 16 vCPUs (AMD EPYC).", "r²SCAN+rVV10 relaxation of a slab in our DFT code, 3 runs (75 to 205 atoms): 113 to 1,057 s each on 16 vCPUs (Intel Xeon).", "r²SCAN+rVV10 single point of a slab in our DFT code (205 atoms): 434 s on 60 vCPUs (Intel Xeon).", "r²SCAN+rVV10 single point of a slab in our DFT code, 2 runs (75 to 130 atoms): 73 to 134 s each on 16 vCPUs (Intel Xeon)."]}